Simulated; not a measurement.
{"formula": "MoNi2Pt", "space_group": "Pnma", "property": "orbital make-up of the electronic states", "method": {"name": "r²SCAN, with Löwdin's projections of the states", "program": "our DFT code", "known_error": "In our tests on 61 crystals, our DFT code and VASP agreed within 0.05 eV on a centre and 1 point on a share nine times in ten, but another choice of orbitals often changes a share by 10 to 60% of itself, and typically moves a centre by 0.1 eV, or by 0.3 for an early metal's d and 0.7 for a metal's p."}, "notes": ["Our DFT code projects the states on free atoms' orbitals, made orthogonal by Löwdin's method, and our own script averages over energy, so counts and shares are approximate.", "A shell's centre is the mean energy of the middle 80% of its filled states, over all its element's atoms, and its marks are the means around their 10% and 90% points. Its count includes its share of the bonds, so a formally empty shell has one too.", "Energies are from the Fermi level, and states are counted down to −12 eV, or −17 for Mo 4d. A shell may have gaps between its marks, so its centre is a mean and needn't be a level. Weight in a distant band can pull a mark far out, and the centre too.", "Densities of states are of both spins, and are converged to about 5%, except beside narrow peaks and in dips. Those at the Fermi level are averaged over about 0.1 eV, so beside a steep edge they take in its tail.", "The rest of the states lies in shells that aren't named, such as most elements' outer s, or in no orbital, as between the atoms. Most metals' empty p shells aren't projected on, so their neighbours' counts and shares take in part of that weight.", "These states are calculated without spin–orbit coupling, which would split Pt 5d."], "values": {"filled_shells": {"Mo 4d": {"electrons_per_atom": 5.3, "centre_eV": -3.45, "lower_mark_eV": -6.1, "upper_mark_eV": -0.8}, "Ni 3d": {"electrons_per_atom": 8.8, "centre_eV": -2.21, "lower_mark_eV": -4.4, "upper_mark_eV": -0.8}, "Pt 5d": {"electrons_per_atom": 8.9, "centre_eV": -4.44, "lower_mark_eV": -6.1, "upper_mark_eV": -1.6}}, "states_at_the_fermi_level_per_eV_per_atom": 0.76, "mean_states_per_eV_per_atom_in_ranges_from_the_fermi_level": {"−1.5 to 0 eV": 1.11, "−0.3 to 0 eV": 0.65, "0 to 0.3 eV": 0.82, "0 to 1.5 eV": 0.99}, "shares_at_the_fermi_level_percent": {"Ni 3d": 39, "Mo 4d": 38, "Pt 5d": 13, "the rest": 10}, "states_at_the_fermi_level_per_eV_per_atom_of_its_element": {"Mo 4d": 1.16, "Ni 3d": 0.59, "Pt 5d": 0.39}}, "structure": {"cell": {"a": 9.259, "b": 4.304, "c": 5.149}, "sites": [["Mo", "4c", 0.0743, 0.25, 0.2344], ["Ni", "4c", 0.0782, 0.25, 0.7539], ["Ni", "4c", 0.3343, 0.25, 0.4978], ["Pt", "4c", 0.3299, 0.25, 0.9961]], "relaxed_in": "r²SCAN", "starting_structure": "a guess, made by putting other elements into another crystal's structure, and relaxing or resizing it with learned potentials"}, "ground_state": {"method": "r²SCAN", "program": "our DFT code", "energy_above_hull_meV_per_atom": 0, "magnetic_order": "none"}, "notes_on_the_results": {"notes": ["Within 1.5 eV of the Fermi level the density of states, per eV and atom and averaged over about 0.1 eV, is highest (2.08) at the lower end of that range. Within 1.5 eV of the Fermi level it is lowest (0.60) at −0.25 eV."]}, "run_times": {"this_property": ["Our DFT code, r²SCAN single point with density of states (16 atoms, 224 k-points, 1,365-point k-mesh for the density of states): 48 s on 16 vCPUs (AMD EPYC)."]}}